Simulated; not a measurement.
{"reaction": "Si(CH3)4 + SiH2 → CH3SiH2Si(CH3)2CH3", "what": "Insertion in the gas: SiH2 inserts into the Si–CH3 bond.", "about": "One reaction of two uncharged molecules in the gas. The first is a precursor for atomic layer or chemical vapour deposition, a fragment of one or the product of its earlier exchanges, and the other a co-reactant, etchant, by-product or radical that it may meet. Such reactions run where doses overlap, and are only analogues of those on a surface. The reaction was listed by rule, so the same pair may react faster in another way, and its molecules may never have been made. Each is taken as a monomer, though some, such as BH3 and many of Al's, dimerise. Formulas show which atoms are joined, and no multiple bonds.", "method": {"program": "PySCF 2.15.1, in Gaussian basis sets with density fitting. Elements beyond Kr have scalar-relativistic core potentials, and lighter ones no relativity.", "search": "The learned potential OrbMol-v2 searched each molecule's shapes, conformers and spins. It sought the path from random guesses with the bonds half made, and by drawing the free molecules together, and followed each saddle down on both sides. Isomers of one complex are taken to interconvert freely.", "structures": "The lowest few forms of each molecule and the lowest path's saddles were relaxed in ωB97X-D3(BJ), in def2-TZVP with def2-SVP on C and H. So were that path's intermediates, and the reactants' complex and the deepest one where the potential binds them by over 34 kJ/mol, in one whole spin. That functional also gave the harmonic vibrations (by finite differences), the dipoles, the Mayer bond orders and the Hirshfeld charges, whose free atoms are spherical, spin-restricted Hartree–Fock ones.", "energies": "Single points on those structures in def2-TZVPD, with no counterpoise correction. ωB97M-V is the main method, and each molecule has the spin that is lowest in it. Open shells are unrestricted, and so is a singlet saddle, pair's complex or molecule with a partly filled d shell, where ωB97X-D3(BJ) finds that lower. Those states were tested for stability only in that functional, from which the others start. The d⁰ molecules of Cr, Ru and Os were tested too, unless a doubt says otherwise, but are taken as open shells only where all four functionals prefer that by 8 kJ/mol or more, since exact exchange favours it. Other singlet molecules are restricted and untested. r²SCAN has no exact exchange, and usually puts barriers too low. Spin–orbit coupling is left out, but for the levels of free O, OH and halogen atoms, which are from separate first-order PBE0 runs in our DFT code.", "CCSD(T)": "On restricted Hartree–Fock orbitals with a frozen core, in def2-TZVPP, plus MP2's change on going to def2-QZVPP. It isn't extrapolated to a complete basis. Transition metals' outer s and p shells, and the d shells of Ga to Br and In to I, are correlated in these valence bases with no counterpoise correction, which overbinds their saddles and complexes (by up to 26 kJ/mol, or 39%, in a few tests in MP2).", "thermal_terms": "Ideal gases at 1 bar, of rigid rotors with unscaled harmonic vibrations, each in one conformer. The entropy of modes under about 100 cm⁻¹ is damped by Grimme's formula. All the methods share these terms.", "rates": "Transition-state theory from the free reactants over each saddle, with Eckart's tunnelling. That is in series with their meeting, as hard spheres 5 Å across, and with the products' parting, by detailed balance with such a meeting (or for a single product, with its falling apart at kT/h). They're forward rates, in the limit of high pressure, with any complex in a steady state. An error of 10 kJ/mol changes one eightfold at 300 °C. The shared entropies' error can be tenfold too, and isn't in the spread."}, "known_errors": ["Against measurements on small molecules, ωB97M-V missed three of our five marks. Its reaction enthalpies are off by 7 kJ/mol on average (8%) in 27 cases with no transition metal, which passed, and by 20 (24%) in 14 with one, which missed. Its 16 rates of abstraction are off threefold on average, which passed. Its 12 other rates are off twentyfold, and their changes between like cases by 106%, which missed. The worst are its only two of transition metals: Ti(NMe2)4 with NH3 is ten million times too slow, for no known reason, and Fe(CO)4 with H2, which changes spin, 20,000 times too fast. Its 20 activation energies are off by 7 kJ/mol (42%), which missed. In that order CCSD(T), which lacks that Ti case, is off by 6%, 16%, elevenfold, eightfold and 21%. Four more cases have no calculated rate. Nearly all the rates are of silanes and germanes, and none is of Mo, W, Ru, Rh or Ir, nor of an exchange between centres, a silylation, an addition to an oxo or a transfer of O.", "In 47 random cases with a rate, most of them small, a separate search from other random starts gave one over ten times higher in 1 (2%), by 300,000 times, and over ten times lower in 2.", "DFT refines only the potential's lowest saddle for a stage, unless that fails. "], "molecules": {"Si(CH3)4": {"spin": "singlet", "reacting_bonds": ["Si–C 1.88 Å, order 1.12"], "charges_e": ["Si +0.39"], "dipole_D": 0.0, "symmetry_number": 12}, "SiH2": {"spin": "singlet", "dipole_D": 0.27, "symmetry_number": 2}, "CH3SiH2Si(CH3)2CH3": {"spin": "singlet", "reacting_bonds": ["Si–Si 2.33 Å, order 0.92", "Si–C 1.88 Å, order 1.10"], "charges_e": ["Si +0.29", "Si +0.21"], "dipole_D": 1.0, "symmetry_number": 1}}, "the_parted_bond_in_the_product": "Si–C 3.49 Å, order 0.00", "reaction_enthalpy_at_298_K_kJ_mol": {"ωB97M-V": -205.2, "PW6B95-D3(BJ)": -221.4, "PBE0-D3(BJ)": -236.1, "r²SCAN-D4": -237.5, "CCSD(T)": -211.2, "range": "32.3 kJ/mol, 15% of their mean size", "signs": "agree"}, "of_which_zero_point_kJ_mol": 15.7, "reaction_entropy_at_298_K_J_mol_K": -130.3, "ωB97M-V_reaction_free_energy_at_1_bar_kJ_mol": {"100 °C": -155.9, "200 °C": -141.9, "300 °C": -127.9, "400 °C": -114.0}, "paths": [{"whole_spin": "singlet", "tries": 128, "path": "The lowest found. A lower one may exist.", "stages": [{"saddle_between": "the reactants' complex and the product, by descents on the potential, whose saddle is like this one", "imaginary_mode_cm-1": "348i", "enthalpy_over_the_free_reactants_at_298_K_kJ_mol": {"ωB97M-V": 43.4, "PW6B95-D3(BJ)": 25.8, "PBE0-D3(BJ)": 16.6, "r²SCAN-D4": 13.3, "CCSD(T)": 47.2, "range": "33.9 kJ/mol, 116% of their mean size", "signs": "agree"}, "of_which_zero_point_kJ_mol": 13.2, "entropy_at_298_K_J_mol_K": -153.7, "parting": ["Si–C 2.15 Å, order 0.58"], "forming": ["Si–Si 2.43 Å, order 0.67", "Si–C 2.20 Å, order 0.59"], "charge_on_the_first_reactants_atoms_e": 0.1, "structure_Å": "C 0.00 0.00 0.00; H -0.74 0.52 0.63; H -0.26 -1.07 0.00; H -0.08 0.36 -1.03; Si 1.74 0.25 0.66; C 2.69 1.78 0.14; H 2.47 2.63 0.80; H 3.78 1.58 0.19; H 2.46 2.04 -0.90; C 2.89 -1.50 1.17; H 3.48 -2.35 0.80; H 2.07 -1.93 1.75; H 3.56 -0.92 1.82; C 1.45 0.54 2.52; H 2.38 0.70 3.08; H 0.84 1.45 2.61; H 0.89 -0.28 3.00; Si 2.77 -1.18 -1.01; H 4.27 -1.30 -1.12; H 2.32 -2.61 -1.21"}]}], "rates": {"°C": [100, 200, 300, 400], "log10_rate_constant_cm3_per_molecule_and_s": {"ωB97M-V": [-20.5, -19.1, -18.1, -17.4], "PW6B95-D3(BJ)": [-18.0, -17.1, -16.5, -16.0], "PBE0-D3(BJ)": [-16.8, -16.1, -15.7, -15.3], "r²SCAN-D4": [-16.3, -15.7, -15.4, -15.1], "CCSD(T)": [-21.0, -19.5, -18.4, -17.7], "range": [4.7, 3.8, 3.0, 2.6]}, "ωB97M-V_log10_chance_per_collision": [-11.2, -9.8, -8.9, -8.2], "ωB97M-V_limited_at_300_°C_by": "a saddle", "ωB97M-V_tunnelling_factor_at_the_highest_saddle": [1.1, 1.0, 1.0, 1.0]}, "doubts": ["A single product has to lose its energy in collisions, so at a reactor's low pressure the rate can be far lower, or the product may fall apart in another way."], "run_times": ["search over shapes, conformers and spins, with the learned potential OrbMol-v2, 3 runs (3 to 20 atoms): 13 to 38 s each on 4 vCPUs (AMD EPYC, Intel Xeon).", "ωB97X-D3(BJ) relaxations and vibrations, and single points in four functionals, in PySCF, 2 runs (17 to 20 atoms): 282 to 621 s each on 8 vCPUs (AMD EPYC).", "ωB97X-D3(BJ) relaxations and vibrations, and single points in four functionals, in PySCF (3 atoms): 13 s on 4 vCPUs (AMD EPYC).", "search for a reaction's path, with the learned potential OrbMol-v2, 2 runs (20 atoms): 498 to 523 s each on 16 vCPUs (AMD EPYC).", "ωB97X-D3(BJ) saddle search and vibrations, and single points in four functionals, in PySCF (20 atoms): 846 s on 8 vCPUs (Intel Xeon).", "CCSD(T) in a triple-zeta basis, and MP2 in that and a quadruple-zeta one, in PySCF, 3 runs (17 to 20 atoms): 1,135 to 2,366 s each on 16 vCPUs (AMD EPYC).", "CCSD(T) in a triple-zeta basis, and MP2 in that and a quadruple-zeta one, in PySCF (3 atoms): 7 s on 4 vCPUs (AMD EPYC)."]}